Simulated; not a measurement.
{"series": "Paramagnetic pairs with C on a site of O in α-Al₂O₃, at the charge 0", "what_changes": "its partner (a small v is a vacancy)", "about": "These values are gathered from the members' own records, and the series may have further members that aren't given here. A pair of members is compared in the methods that have both. The methods disagree on it if two put it in opposite orders, each by more than any stated margin, and it's otherwise too close to tell if one is within that margin. Signs are counted likewise. A percentage is null where the mean size is within the margin. Agreement between methods doesn't show that they're right.", "quantities": [{"quantity": "the principal hyperfine coupling of ²⁷Al, for the shell and along the axis where it's largest in HSE06, in MHz", "methods_and_checks": ["These are calculated by DFT in VASP, in HSE06, a dielectric-dependent PBE0, r²SCAN and PBEsol, all at HSE06's static structure, with no spin–orbit coupling. Even in the hybrids, a small isotropic part can be off by tens of per cent or more for that reason, as each record's tests on radicals show. Each cell has one k-point. For the same spin density a coupling goes as 1/S. Against measured couplings, HSE06's median error in size was 7% for nuclei other than transition-metal guests' own, which passed our check, and 39% for those, which missed it: d³ and d⁵ ions were too small, and the d⁷ and d⁸ ions of Co, Ni and Cu too large."], "members": [{"member": "C_Al, S = 1/2", "HSE06": 75.6, "DD-PBE0": 77.6, "r²SCAN": 68.3, "PBEsol": 73.0}, {"member": "C_O, S = 1", "HSE06": 106.0, "DD-PBE0": 107.0, "r²SCAN": 106.0, "PBEsol": 108.0}, {"member": "Ca_Al, S = 1/2", "note": "never the lowest charge", "HSE06": 118.0, "DD-PBE0": 120.0, "r²SCAN": 114.0, "PBEsol": 113.0}, {"member": "Cl_O, S = 1/2", "HSE06": 47.7, "DD-PBE0": 47.9, "r²SCAN": 43.3, "PBEsol": 47.0}, {"member": "Cu_i, S = 1/2", "note": "the PAW file's error in its metal's a is large", "HSE06": 50.0, "DD-PBE0": 49.7, "r²SCAN": 45.2, "PBEsol": 48.9}, {"member": "F_O, S = 1/2", "HSE06": 88.4, "DD-PBE0": 89.2, "r²SCAN": 83.8, "PBEsol": 86.6}, {"member": "Ga_Al, S = 1", "HSE06": 45.1, "DD-PBE0": 45.4, "r²SCAN": 43.0, "PBEsol": 47.0}, {"member": "Ge_Al, S = 1/2", "HSE06": 86.1, "DD-PBE0": 86.8, "r²SCAN": 81.3, "PBEsol": 86.3}, {"member": "H_i, S = 1/2", "HSE06": 94.0, "DD-PBE0": 95.5, "r²SCAN": 90.4, "PBEsol": 91.9}, {"member": "Hf_Al, S = 1/2", "HSE06": -37.2, "DD-PBE0": -38.3, "r²SCAN": -39.4, "PBEsol": -33.3}, {"member": "Mg_Al, S = 1/2", "HSE06": 63.3, "DD-PBE0": 63.6, "r²SCAN": 58.9, "PBEsol": 64.9}, {"member": "N_O, S = 1/2", "HSE06": 70.3, "DD-PBE0": 68.5, "r²SCAN": 72.4, "PBEsol": 79.2}, {"member": "Si_Al, S = 1/2", "HSE06": 81.0, "DD-PBE0": 81.5, "r²SCAN": 75.6, "PBEsol": 80.8}, {"member": "Y_Al, S = 1", "HSE06": 42.1, "DD-PBE0": 42.6, "r²SCAN": 39.0, "PBEsol": 42.6}, {"member": "Zn_Al, S = 1/2", "note": "never the lowest charge", "HSE06": 62.6, "DD-PBE0": 62.9, "r²SCAN": 58.0, "PBEsol": 64.1}, {"member": "Zr_Al, S = 1/2", "note": "a small coupling of Zr is rough", "HSE06": -36.3, "DD-PBE0": -37.5, "r²SCAN": -38.1, "PBEsol": -31.5}], "agreement": {"margin": 1.0, "all methods": {"on_each_member's_sign": {"agree": 16, "disagree": 0}, "on_each_pair's_order": {"agree": 115, "disagree": 1, "too_close_to_tell": 4}}, "DD-PBE0 against HSE06": {"on_each_member's_sign": {"agree": 16, "disagree": 0}, "on_each_pair's_order": {"agree": 118, "disagree": 0, "too_close_to_tell": 2}, "mean_difference": 0.356, "mean_absolute_difference_as_percent_of_the_mean_size": 1.3, "mean_absolute_difference_in_changes_between_members_as_percent_of_their_mean_size": 2.6}, "r²SCAN against HSE06": {"on_each_member's_sign": {"agree": 16, "disagree": 0}, "on_each_pair's_order": {"agree": 116, "disagree": 1, "too_close_to_tell": 3}, "mean_difference": -3.44, "mean_absolute_difference_as_percent_of_the_mean_size": 5.4, "mean_absolute_difference_in_changes_between_members_as_percent_of_their_mean_size": 5.3}, "PBEsol against HSE06": {"on_each_member's_sign": {"agree": 16, "disagree": 0}, "on_each_pair's_order": {"agree": 115, "disagree": 1, "too_close_to_tell": 4}, "mean_difference": 0.738, "mean_absolute_difference_as_percent_of_the_mean_size": 3.5, "mean_absolute_difference_in_changes_between_members_as_percent_of_their_mean_size": 7.9}}}, {"quantity": "the principal hyperfine coupling of ¹⁷O, for the shell and along the axis where it's largest in HSE06, in MHz", "methods_and_checks": ["These are calculated by DFT in VASP, in HSE06, a dielectric-dependent PBE0, r²SCAN and PBEsol, all at HSE06's static structure, with no spin–orbit coupling. Even in the hybrids, a small isotropic part can be off by tens of per cent or more for that reason, as each record's tests on radicals show. Each cell has one k-point. For the same spin density a coupling goes as 1/S. Against measured couplings, HSE06's median error in size was 7% for nuclei other than transition-metal guests' own, which passed our check, and 39% for those, which missed it: d³ and d⁵ ions were too small, and the d⁷ and d⁸ ions of Co, Ni and Cu too large."], "members": [{"member": "C_Al, S = 1/2", "HSE06": -48.8, "DD-PBE0": -49.6, "r²SCAN": -51.8, "PBEsol": -45.3}, {"member": "C_O, S = 1", "HSE06": -12.9, "DD-PBE0": -12.9, "r²SCAN": -14.0, "PBEsol": -12.9}, {"member": "Ca_Al, S = 1/2", "note": "never the lowest charge", "HSE06": -116.0, "DD-PBE0": -117.0, "r²SCAN": -122.0, "PBEsol": -113.0}, {"member": "Cl_O, S = 1/2", "HSE06": -43.5, "DD-PBE0": -43.9, "r²SCAN": -46.2, "PBEsol": -42.5}, {"member": "Cu_i, S = 1/2", "note": "the PAW file's error in its metal's a is large", "HSE06": -51.9, "DD-PBE0": -51.6, "r²SCAN": -55.4, "PBEsol": -52.9}, {"member": "F_O, S = 1/2", "HSE06": -47.7, "DD-PBE0": -48.2, "r²SCAN": -50.5, "PBEsol": -46.4}, {"member": "Ga_Al, S = 1", "HSE06": -26.5, "DD-PBE0": -27.0, "r²SCAN": -28.2, "PBEsol": -24.6}, {"member": "Ge_Al, S = 1/2", "HSE06": -38.5, "DD-PBE0": -39.0, "r²SCAN": -41.4, "PBEsol": -37.2}, {"member": "H_i, S = 1/2", "HSE06": -38.0, "DD-PBE0": -38.5, "r²SCAN": -40.5, "PBEsol": -35.8}, {"member": "Hf_Al, S = 1/2", "HSE06": -35.5, "DD-PBE0": -36.2, "r²SCAN": -37.8, "PBEsol": -32.8}, {"member": "Mg_Al, S = 1/2", "HSE06": -46.8, "DD-PBE0": -47.3, "r²SCAN": -51.1, "PBEsol": -45.1}, {"member": "N_O, S = 1/2", "HSE06": -28.0, "DD-PBE0": -28.7, "r²SCAN": -31.8, "PBEsol": -25.1}, {"member": "Si_Al, S = 1/2", "HSE06": -39.8, "DD-PBE0": -40.3, "r²SCAN": -42.8, "PBEsol": -38.8}, {"member": "Y_Al, S = 1", "HSE06": -22.9, "DD-PBE0": -23.0, "r²SCAN": -24.6, "PBEsol": -22.6}, {"member": "Zn_Al, S = 1/2", "note": "never the lowest charge", "HSE06": -57.7, "DD-PBE0": -58.0, "r²SCAN": -62.0, "PBEsol": -57.3}, {"member": "Zr_Al, S = 1/2", "note": "a small coupling of Zr is rough", "HSE06": -33.6, "DD-PBE0": -34.3, "r²SCAN": -35.6, "PBEsol": -30.9}], "agreement": {"margin": 1.0, "all methods": {"on_each_member's_sign": {"agree": 16, "disagree": 0}, "on_each_pair's_order": {"agree": 115, "disagree": 1, "too_close_to_tell": 4}}, "DD-PBE0 against HSE06": {"on_each_member's_sign": {"agree": 16, "disagree": 0}, "on_each_pair's_order": {"agree": 118, "disagree": 0, "too_close_to_tell": 2}, "mean_difference": -0.463, "mean_absolute_difference_as_percent_of_the_mean_size": 1.2, "mean_absolute_difference_in_changes_between_members_as_percent_of_their_mean_size": 1.6}, "r²SCAN against HSE06": {"on_each_member's_sign": {"agree": 16, "disagree": 0}, "on_each_pair's_order": {"agree": 117, "disagree": 0, "too_close_to_tell": 3}, "mean_difference": -2.98, "mean_absolute_difference_as_percent_of_the_mean_size": 6.9, "mean_absolute_difference_in_changes_between_members_as_percent_of_their_mean_size": 6.2}, "PBEsol against HSE06": {"on_each_member's_sign": {"agree": 16, "disagree": 0}, "on_each_pair's_order": {"agree": 115, "disagree": 1, "too_close_to_tell": 4}, "mean_difference": 1.56, "mean_absolute_difference_as_percent_of_the_mean_size": 3.9, "mean_absolute_difference_in_changes_between_members_as_percent_of_their_mean_size": 6.7}}}]}